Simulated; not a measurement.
{"series": "Defects on a site of C in 4H-SiC, at the charge +3", "what_changes": "the guest", "about": "These values are gathered from the members' own records, and the series may have further members that aren't given here. A pair of members is compared in the methods that have both. The methods disagree on it if two put it in opposite orders, each by more than any stated margin, and it's otherwise too close to tell if one is within that margin. Signs are counted likewise. A percentage is null where the mean size is within the margin. Agreement between methods doesn't show that they're right.", "quantities": [{"quantity": "the relaxation volume with the Fermi level tied to the conduction band's edge, in Å³", "methods_and_checks": ["Plane-wave PAW DFT, from supercells' stresses, with each method on its own lattice. Against measurements, and as a share of their mean size, HSE06 missed the volumes of 12 dopants in Si, Ge, GaAs and diamond by 20% on average, the pressure shifts of 16 levels in Si, Ge, GaAs and InP by 19%, and the traceless dipoles of 6 defects in Si and diamond by 26%, with every clear sign right. Most of those levels' shifts are largely the band's own. No other host was checked, and so no oxide or nitride."], "members": [{"member": "Cl on a site of C", "HSE06": 11.2, "DD-r²SCAN": 11.4, "r²SCAN": 11.6}, {"member": "F on a site of C", "HSE06": 5.8, "DD-r²SCAN": 6.1, "r²SCAN": 6.2}], "agreement": {"margin": 0.7, "all methods": {"on_each_member's_sign": {"agree": 2, "disagree": 0}, "on_each_pair's_order": {"agree": 1, "disagree": 0}}, "DD-r²SCAN against HSE06": {"on_each_member's_sign": {"agree": 2, "disagree": 0}, "on_each_pair's_order": {"agree": 1, "disagree": 0}, "mean_difference": 0.25, "mean_absolute_difference_as_percent_of_the_mean_size": 2.9, "mean_absolute_difference_in_changes_between_members_as_percent_of_their_mean_size": 1.9}, "r²SCAN against HSE06": {"on_each_member's_sign": {"agree": 2, "disagree": 0}, "on_each_pair's_order": {"agree": 1, "disagree": 0}, "mean_difference": 0.4, "mean_absolute_difference_as_percent_of_the_mean_size": 4.7, "mean_absolute_difference_in_changes_between_members_as_percent_of_their_mean_size": 0.0}}}]}